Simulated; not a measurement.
{"title": "Diffusion of Sb through Ti₂N, as an interstitial", "series": ["Guests in Ti₂N, between the sites", "Sb in conducting nitrides, between the sites"], "method": "Plane-wave PAW DFT in our DFT code, in a neutral periodic cell of the ideal crystal, of fixed size, at 0 K, with no zero-point energy or spin–orbit coupling. The learned potential PET-MAD-S 1.6 proposed starting structures, and gives none of the values. r²SCAN relaxed them with quicker settings: a 2×2×2 k-mesh, a smearing of 0.2 eV, coarser grids, larger cores for a host's late metals, and plane waves that fade out around 390 eV. r²SCAN's energies are single points at those structures, on a 6×6×6 mesh (interpolated from a coarser one) with that cutoff at 510 eV and a search for lower electronic and magnetic states, and are extrapolated from a smearing of 0.1 eV to none. PBEsol, RPBE and optB86b-vdW gave single points on the coarse mesh, with spin only where r²SCAN has moments and with those structures stretched to each one's own lattice, and take r²SCAN's correction for the mesh.", "search": "The potential found 28 forms and tried 89 paths between them. r²SCAN then made 23 relaxations, screened the saddles that could matter by single points, and made 4 climbing-image elastic bands, from bent starts. No saddle's vibrations were calculated. The search lets the guest push out a host atom that stays near, but adds no other defect to the ideal crystal. This is diffusion through the perfect lattice, while in a real film grain boundaries are often much faster.", "definitions": "The migration barrier is the highest saddle of the lowest path found on which the guest can travel without end, over the defect's lowest form. The highest saddle over the guest's own element is the solution energy plus the barrier. The guest comes from rhombohedral Sb. A relaxation volume is by how much the defect would swell the crystal at a fixed shape (which the bulk modulus also assumes), and directions are on the conventional cell's three axes.", "known_errors": "Interstitials' barriers in compounds haven't been checked against measurements. In tests, a final mesh 1.6 times as dense moved 9 barriers by 0.01 eV on average (0.4% of their size, and 0.03 eV at most), and 21 vacancies' formation energies by 0.03 eV on average (1.4% of their size, and 0.13 eV at most). Cells of twice the size moved 14 barriers by 0.09 eV on average (3.0% of their size, and 0.39 eV at most), and 12 vacancies' formation energies by 0.07 eV on average (2.3% of their size, and 0.29 eV at most). VASP in our DFT code's place moved 7 barriers by 0.01 eV on average (0.3% of their size, and 0.02 eV at most), and 4 vacancies' formation energies by 0.01 eV on average (0.3% of their size, and 0.02 eV at most). The search can miss a lower path or form. Of 53 routes that a test searched again, twice as hard and with other potentials, 4 ended with a saddle or a resting form over 0.1 eV lower, and 2 with one that much higher, by up to 23% of the barrier. ", "host": {"name": "Ti₂N", "structure": "anti-rutile", "space_group": "P4_2/mnm (136)", "r²SCAN lattice constants, Å": [4.935, 4.935, 3.023], "r²SCAN bulk modulus, GPa": 217, "supercell": "96 sites, at least 11.57 Å from their images", "formation energy, eV per atom": {"r²SCAN": -1.47, "PBEsol": -1.47, "RPBE": -1.18, "optB86b-vdW": -1.45}, "r²SCAN chemical potentials, in eV from the pure elements'": {"Ti-rich": {"Ti": 0.0, "N": -4.4}, "N-rich": {"Ti": -2.2, "N": 0.0}}}, "values": {"migration barrier, eV": {"r²SCAN": 0.86, "PBEsol": 0.75, "RPBE": 0.73, "optB86b-vdW": 0.8}, "solution energy, eV": {"r²SCAN": 5.87, "PBEsol": 5.65, "RPBE": 5.69, "optB86b-vdW": 5.48}, "highest saddle over the guest's own element, eV": {"r²SCAN": 6.73, "PBEsol": 6.4, "RPBE": 6.43, "optB86b-vdW": 6.28}, "directions": "That barrier is for travel along [0 0 1] or any equivalent.", "migration barrier in all three dimensions, eV": {"r²SCAN": 2.19, "PBEsol": 2.28, "RPBE": 1.98, "optB86b-vdW": 2.23}, "agreement": "r²SCAN, PBEsol, RPBE and optB86b-vdW put the migration barrier from 0.73 to 0.86 eV, a spread of 15% of r²SCAN's value."}, "rates": {"about": "Each is log₁₀ of a rate in s⁻¹, as ν exp(−E/kT) with that functional's energy. ν is 2.9 THz, the frequency in a sine-shaped well of the limiting hop's r²SCAN height, length and mass. That leaves out the entropy and the number of equivalent hops, which can add two or more decades, and an error of 0.1 eV is 0.75 decades at 400 °C.", "one interstitial's passages over the highest saddle": {"100 °C": {"r²SCAN": 0.9, "PBEsol": 2.3, "RPBE": 2.6, "optB86b-vdW": 1.7}, "400 °C": {"r²SCAN": 6.0, "PBEsol": 6.8, "RPBE": 7.0, "optB86b-vdW": 6.5}, "800 °C": {"r²SCAN": 8.4, "PBEsol": 8.9, "RPBE": 9.0, "optB86b-vdW": 8.7}}}, "the lowest form, in r²SCAN": {"form": "The guest lies off the sites, 1.65 Å from the nearest. Empty or shared sites: Ti (1.6 Å from the guest), Ti (1.7 Å from the guest), N (2.1 Å from the guest). An atom of Ti (2.4 Å from the guest) lies off the sites, 2.02 Å from an atom of N. An atom of Ti (2.5 Å from the guest) lies off the sites, 2.03 Å from an atom of N. An atom of N (3.3 Å from the guest) lies off the sites, 1.96 Å from an atom of Ti.", "guest's nearest atoms' distances, Å": {"Ti": [2.38, 2.46, 2.5, 2.56, 2.66, 2.82, 2.94], "N": [2.81, 2.88, 3.02]}, "guest's moment, μB": 0.0, "relaxation volume, Å³": 21.7, "atoms around the guest (x y z from it, Å)": "Ti 2.08 0.92 -0.72; Ti -1.67 1.40 1.14; Ti -1.78 -1.65 -0.61; Ti 1.16 -2.09 0.94; Ti -1.24 1.14 -2.05; N 2.62 -0.43 0.94; Ti 1.40 0.56 2.38; N -2.68 -0.47 0.94; Ti 0.98 -1.87 -2.04; N -0.03 -2.97 -0.58; Ti -1.47 -1.36 2.39; N -0.09 2.08 2.46; N -2.48 2.07 -0.60; Ti 0.95 3.02 0.94; N 2.53 -0.43 -2.14; N -2.58 -0.46 -2.08"}, "the highest saddle, in r²SCAN": {"on a hop in which": "the guest moves 1.51 Å", "guest's nearest atoms' distances, Å": {"Ti": [2.37, 2.37, 2.54, 2.54, 2.54, 2.54], "N": [2.68, 2.68, 2.98, 2.98, 2.98, 2.98]}, "guest's moment, μB": 0.0, "relaxation volume, Å³": 22.0, "atoms around the guest (x y z from it, Å)": "Ti -1.39 1.93 0.00; Ti 1.39 -1.93 0.00; Ti 1.65 1.17 1.53; Ti 1.65 1.17 -1.53; Ti -1.65 -1.17 1.54; Ti -1.65 -1.17 -1.54; N -2.68 -0.01 0.00; N 2.68 0.01 0.00; N -0.03 2.57 -1.51; N -0.03 2.57 1.51; N 0.03 -2.57 1.51; N 0.03 -2.57 -1.51; Ti -1.00 1.47 -2.98; Ti -1.00 1.47 2.98; Ti 1.00 -1.47 2.98; Ti 1.00 -1.47 -2.98"}, "path": {"about": "Energies here are r²SCAN's with the quicker settings, over form A, which is the lowest with the final ones. These hops can be repeated without end, and each round advances the guest by 1.51 Å along [0 0 1] on average.", "forms": {"A": {"energy, eV": 0.0, "form": "The guest lies off the sites, 1.65 Å from the nearest. Empty or shared sites: Ti (1.6 Å from the guest), Ti (1.7 Å from the guest), N (2.1 Å from the guest). An atom of Ti (2.4 Å from the guest) lies off the sites, 2.02 Å from an atom of N. An atom of Ti (2.5 Å from the guest) lies off the sites, 2.03 Å from an atom of N. An atom of N (3.3 Å from the guest) lies off the sites, 1.96 Å from an atom of Ti."}, "B": {"energy, eV": 0.39, "form": "The guest lies off the sites, 1.93 Å from the nearest."}}, "hops": [{"from": "B", "to": "B", "in which": "the guest moves 1.51 Å", "top, eV": 0.88}]}, "run_times": ["r²SCAN relaxation of the perfect supercell, in our DFT code (96 atoms): 59 s on 16 vCPUs (AMD EPYC).", "r²SCAN single points at the full cutoff, on the fine mesh with a search for lower electronic states, and on the coarse mesh, in our DFT code (96 atoms): 1,086 s on 16 vCPUs (Intel Xeon).", "single points in PBEsol, RPBE, optB86b-vdW, in our DFT code (96 atoms): 85 s on 8 vCPUs (AMD EPYC).", "relaxations of a reference crystal or molecule in each functional, in our DFT code, 8 runs (2 to 6 atoms): 7 to 54 s each on 8 vCPUs (AMD EPYC).", "a search for forms and paths with the learned potential PET-MAD-S 1.6, which only proposes structures (97 atoms): 1,128 s on 8 vCPUs (Intel Xeon).", "a stretch of the search for the lowest path, which is many r²SCAN relaxations and elastic bands, in our DFT code (97 atoms): 185 s on one H100.", "r²SCAN single points at the full cutoff, on the fine mesh with a search for lower electronic states, and on the coarse mesh, in our DFT code, 4 runs (97 atoms): 28 to 62 s each on one H100.", "single points in PBEsol, RPBE, optB86b-vdW, in our DFT code (97 atoms): 41 s on one H100."]}